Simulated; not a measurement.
{"title": "Ordered monolayers of R–COOH (R = 12,12,12-trifluorododecyl) on bare rutile TiO₂(110)", "method": "Plane-wave PAW DFT in VASP 6.6.1, at 0 K with no vibrations. rev-vdW-DF2 relaxed the structures, and r²SCAN+rVV10, optB88-vdW and BEEF-vdW are single points on those. The three vdW-DFs use VASP's recommended PAW datasets at 500 eV, and r²SCAN+rVV10 harder ones at 600 eV. The single points have real-space projectors, a dipole correction and on a metal a finer mesh of k-points than the relaxations. Smearing is Gaussian, of 0.15 eV on a metal and otherwise 0.03, and energies are extrapolated to none. At each density, rigid molecules with extended chains were packed from random starts, the learned potential PET-MAD-S with D3 relaxed and varied the best of those, and DFT relaxed the lowest few. The free molecule is the lowest of up to four conformers, with its chain extended. A second search on the potential began from the lowest arrangements of the heads and their protons that it had found with ethyl tails.", "known_errors": "This kind of calculation missed our marks against measured monolayers, each of which was compared at its measured density, or else at the one with the lowest energy per molecule. For 33 layers the change of work function was off by 0.5 to 0.6 eV (69 to 87%, by the functional), mostly too negative, which is about as poor as guessing one value. Only 8 of those were measured from a clean face, and there rev-vdW-DF2 was off by 0.4 eV (56%). The tilts of 22 were off by 23° (109%), mostly too large. The thicknesses of 13 were off by 18%, and the densities of 18 by 19%, both mostly too small. The energies are unchecked. A second, harder search of 55 random layers found a packing over 0.1 eV lower for 3 of them, by up to 0.3 eV (16%). It moved their changes of work function, which depend strongly on the packing, by about 0.14 eV (12%) on average, and by up to 1.6 eV. Finer k-points moved 16 layers' energies by at most 0.02 eV (0.3% on average). The layer is a perfect crystal with at most three molecules in its cell, on a flat face. So small a cell can space the heads unevenly, which overstates a layer's crowding. A real layer has disordered chains, domains and pinholes, and may rebuild the face, as thiolates do on Cu, Ag and Au by binding adatoms. The search started from the stated form of the head, with acidic protons free to move, so another form may be lower. No barrier to forming the layer, or to its falling apart, was calculated. The energies leave out the entropy that a gas loses on binding, and any solvent, so they don't by themselves say which density forms. ", "face": {"name": "bare rutile TiO₂(110)", "made": "The slab was cut from the bulk crystal, with 3 trilayers, of which the lowest is held. Its back has split water, which stands in for the crystal below. It keeps the lattice constants of r²SCAN+rVV10, and was relaxed again in each layer's own cell.", "caveat": "Binding on this face swings with the number of layers. On the bare slab, split water is bound about 0.1 eV (8%) more strongly than the mean for six and seven layers, and NH₃ within 2% of it. The slab's highest filled level lies in its lower half, about 0.3 eV inside the upper half's gap."}, "molecule": {"formula": "C₁₃H₂₃F₃O₂", "smiles": "OC(=O)CCCCCCCCCCCC(F)(F)F", "R": "12,12,12-trifluorododecyl"}, "equation": "R–COOH → RCOO* + H*", "notation": "* marks what is on the face, and a negative energy is downhill from the clean face and the gas. The H* is on one of the face's anions. A tilt is from the face's normal, and the thickness runs from the clean face's highest atom to each molecule's highest, both other than H, and is averaged over the cell's molecules. The change of work function is that of the vacuum level over the face, against that under the slab. It leaves out band bending.", "layers": [{"molecules_per_nm²": 3.92, "area_per_molecule_Å²": 25.5, "molecules_in_the_cell": 3, "k_points": "2×3", "energy_of_the_equation_per_molecule_eV": {"rev-vdW-DF2": -2.38, "r²SCAN+rVV10": -2.55, "optB88-vdW": -2.91, "BEEF-vdW": -1.99}, "energy_per_area_in_rev-vdW-DF2_eV_per_nm²": -9.3, "change_of_work_function_eV": {"rev-vdW-DF2": -0.64, "r²SCAN+rVV10": -0.66, "optB88-vdW": -0.63, "BEEF-vdW": -0.54}, "tilt_of_each_tail_degrees": [43, 41, 44], "thickness_Å": 14.6, "gauche_bonds_within_the_cell's_tails": 0, "each_molecule's_bonds_to_the_face_Å": ["none", "O–Ti 2.05, O–Ti 2.13", "O–Ti 2.03, O–Ti 2.08"], "packings_relaxed_with_the_potential": 476, "DFT's_other_packings_above_it_eV_per_molecule": [0.01, 0.02], "notes_on_the_results": {"doubts": ["Not every molecule has a bond to the face, going by distances.", "Protons moved as it relaxed. In each cell the molecules have given 2 to the face, where by the equation they give 3. The values are of the relaxed structure."]}}, {"molecules_per_nm²": 3.49, "area_per_molecule_Å²": 28.7, "molecules_in_the_cell": 2, "k_points": "2×3", "energy_of_the_equation_per_molecule_eV": {"rev-vdW-DF2": -2.52, "r²SCAN+rVV10": -2.74, "optB88-vdW": -3.07, "BEEF-vdW": -2.02}, "energy_per_area_in_rev-vdW-DF2_eV_per_nm²": -8.8, "change_of_work_function_eV": {"rev-vdW-DF2": -0.63, "r²SCAN+rVV10": -0.64, "optB88-vdW": -0.62, "BEEF-vdW": -0.52}, "tilt_of_each_tail_degrees": [49, 50], "thickness_Å": 12.8, "gauche_bonds_within_the_cell's_tails": 0, "each_molecule's_bonds_to_the_face_Å": ["O–Ti 2.04, O–Ti 2.06", "O–Ti 2.09"], "packings_relaxed_with_the_potential": 476, "DFT's_other_packings_above_it_eV_per_molecule": [0.03, 0.04]}, {"molecules_per_nm²": 2.61, "area_per_molecule_Å²": 38.3, "molecules_in_the_cell": 1, "k_points": "3×3", "energy_of_the_equation_per_molecule_eV": {"rev-vdW-DF2": -2.62, "r²SCAN+rVV10": -2.88, "optB88-vdW": -3.15, "BEEF-vdW": -2.08}, "energy_per_area_in_rev-vdW-DF2_eV_per_nm²": -6.9, "change_of_work_function_eV": {"rev-vdW-DF2": -0.35, "r²SCAN+rVV10": -0.37, "optB88-vdW": -0.34, "BEEF-vdW": -0.25}, "tilt_of_each_tail_degrees": [63], "thickness_Å": 10.4, "gauche_bonds_within_the_cell's_tails": 0, "each_molecule's_bonds_to_the_face_Å": ["O–Ti 2.05, O–Ti 2.09"], "packings_relaxed_with_the_potential": 231, "DFT's_other_packings_above_it_eV_per_molecule": [0.02, 0.06]}], "between_the_densities": {"molecules_per_nm²_with_the_lowest_energy_per_molecule": {"rev-vdW-DF2": 2.61, "r²SCAN+rVV10": 2.61, "optB88-vdW": 2.61, "BEEF-vdW": 2.61}, "one_density_is_within_0.05_eV_of_the_lowest_in_every_method": true, "energy_of_each_added_molecule_eV": {"from 2.61 to 3.49 per nm²": {"rev-vdW-DF2": -2.2, "r²SCAN+rVV10": -2.3, "optB88-vdW": -2.8, "BEEF-vdW": -1.9}, "from 3.49 to 3.92 per nm²": {"rev-vdW-DF2": -1.2, "r²SCAN+rVV10": -1.0, "optB88-vdW": -1.6, "BEEF-vdW": -1.7}}, "note": "An added molecule's energy is a small difference between two layers, which magnifies their errors several times."}, "structure_of_one_layer": {"molecules_per_nm²": 3.49, "cell_Å": [[-8.591, 1.743, 0.0], [1.449, -6.973, 0.0], [0.0, 0.0, 48.0]], "atoms_Å": ["O -8.49 1.58 1.39 held", "H -6.45 -4.73 1.00 held", "O -4.30 0.87 2.00 held", "H -3.32 -5.46 1.43 held", "Ti -4.76 -3.49 3.27 held", "Ti -1.66 -5.23 3.27 held", "O -1.94 0.15 3.27 held", "O -2.82 -3.64 3.27 held", "O -4.30 0.87 4.54 held", "O -8.58 1.75 5.31", "Ti -4.29 0.87 6.61", "Ti -3.55 -2.62 6.57", "O -2.40 -4.21 6.54", "O -0.90 -6.25 6.57", "O -8.57 1.73 7.89", "O -4.32 0.90 8.54", "Ti -8.60 1.78 9.80", "Ti -1.74 -5.23 9.91", "O -1.96 0.16 9.83", "O -2.80 -3.63 9.82", "O -4.29 0.88 11.08", "O -4.66 -3.65 1.39 held", "H -4.07 -2.98 1.00 held", "O -0.47 -4.36 2.00 held", "H -0.94 -3.72 1.43 held", "Ti -2.38 -1.74 3.27 held", "Ti 0.72 -3.49 3.27 held", "O -6.70 -3.33 3.27 held", "O -0.44 -1.90 3.27 held", "O -0.47 -4.36 4.54 held", "O -4.75 -3.49 5.31", "Ti -0.46 -4.36 6.60", "Ti -1.18 -0.88 6.54", "O -0.02 -2.46 6.53", "O -7.11 -2.77 6.56", "O -4.74 -3.51 7.87", "O -0.47 -4.31 8.54", "Ti -4.76 -3.48 9.81", "Ti -7.86 -1.70 9.76", "O -6.68 -3.29 9.84", "O -0.46 -1.87 9.97", "O -0.40 -4.42 11.15", "O -2.28 -1.90 1.39 held", "H -1.69 -1.24 1.00 held", "O -6.68 -0.87 2.00 held", "H -7.15 -0.23 1.43 held", "Ti 0.00 0.00 3.27 held", "Ti -5.49 0.00 3.27 held", "O -4.32 -1.59 3.27 held", "O -5.20 -5.38 3.27 held", "O -6.68 -0.87 4.54 held", "O -2.37 -1.74 5.31", "Ti -6.67 -0.86 6.58", "Ti -5.94 -4.34 6.54", "O -6.23 1.02 6.54", "O -4.73 -1.03 6.56", "O -2.36 -1.75 7.87", "O -6.71 -0.84 8.53", "Ti -2.39 -1.71 9.81", "Ti -5.44 0.02 9.95", "O -4.34 -1.57 9.77", "O -5.23 -5.35 9.97", "O -6.70 -0.85 11.12", "O -2.69 -1.88 11.82", "C -3.65 -2.48 12.43", "O -4.52 -3.22 11.85", "C -3.79 -2.21 13.90", "C -4.22 -0.75 14.12", "C -4.28 -0.36 15.60", "C -4.64 1.11 15.79", "C -4.66 1.54 17.26", "C -4.99 3.02 17.46", "C -4.95 3.45 18.93", "C -5.25 4.93 19.15", "C -5.17 5.35 20.62", "C -5.43 6.84 20.84", "C -5.32 7.22 22.32", "C -5.56 8.68 22.58", "F -6.85 9.08 22.36", "F -4.78 9.48 21.78", "F -5.26 9.02 23.88", "H -4.52 -2.92 14.34", "H -2.81 -2.39 14.38", "H -5.21 -0.58 13.66", "H -3.52 -0.09 13.59", "H -5.01 -1.00 16.13", "H -3.29 -0.56 16.07", "H -3.92 1.74 15.23", "H -5.63 1.31 15.33", "H -3.67 1.33 17.71", "H -5.39 0.92 17.82", "H -6.00 3.24 17.04", "H -4.28 3.64 16.88", "H -3.95 3.21 19.34", "H -5.67 2.84 19.51", "H -6.25 5.18 18.75", "H -4.53 5.54 18.56", "H -4.17 5.08 21.02", "H -5.89 4.75 21.21", "H -6.42 7.11 20.45", "H -4.69 7.43 20.26", "H -4.31 6.99 22.70", "H -6.04 6.66 22.93", "O -7.66 0.46 12.97", "C -8.38 1.50 12.93", "O -8.81 2.06 11.86", "C -8.78 2.09 14.26", "C -9.21 3.56 14.30", "C -9.31 4.04 15.74", "C -9.70 5.51 15.90", "C -9.71 5.94 17.37", "C -10.02 7.43 17.58", "C -9.98 7.85 19.05", "C -10.24 9.34 19.27", "C -10.17 9.76 20.74", "C -10.40 11.25 20.94", "C -10.35 11.63 22.43", "C -10.64 13.08 22.69", "F -11.93 13.45 22.42", "F -9.85 13.90 21.93", "F -10.41 13.42 24.00", "H -9.58 1.44 14.67", "H -7.91 1.94 14.93", "H -10.19 3.68 13.80", "H -8.49 4.18 13.73", "H -10.03 3.41 16.30", "H -8.33 3.88 16.24", "H -8.99 6.14 15.33", "H -10.69 5.69 15.45", "H -8.72 5.72 17.82", "H -10.44 5.33 17.93", "H -11.01 7.67 17.15", "H -9.28 8.03 17.02", "H -8.99 7.59 19.48", "H -10.71 7.25 19.63", "H -11.23 9.60 18.86", "H -9.51 9.93 18.68", "H -9.18 9.47 21.15", "H -10.91 9.18 21.32", "H -11.37 11.55 20.51", "H -9.62 11.82 20.40", "H -9.35 11.42 22.85", "H -11.08 11.04 23.01", "H 0.12 -5.09 11.67", "H -7.17 -0.25 11.90"]}, "run_times": ["rev-vdW-DF2 relaxation of a molecule in VASP, with the learned potential PET-MAD-S choosing the steps, 2 runs (41 atoms): 472 to 849 s each on 32 vCPUs (AMD EPYC).", "single points of a molecule in VASP, in rev-vdW-DF2, optB88-vdW, BEEF-vdW (41 atoms): 527 s on 32 vCPUs (AMD EPYC).", "single points of a molecule in VASP, in r²SCAN+rVV10 (41 atoms): 388 s on 32 vCPUs (Intel Xeon).", "search over packings with the learned potential PET-MAD-S and D3, 12 runs (85 to 207 atoms): 1,077 to 3,929 s each on 32 vCPUs (AMD EPYC, Intel Xeon).", "rev-vdW-DF2 relaxation in VASP, with the learned potential PET-MAD-S choosing the steps, 16 runs (63 to 207 atoms): 429 to 5,759 s each on 32 vCPUs (AMD EPYC, Intel Xeon).", "single points in VASP, in rev-vdW-DF2, optB88-vdW, BEEF-vdW, 5 runs (63 to 207 atoms): 504 to 2,278 s each on 32 vCPUs (AMD EPYC, Intel Xeon).", "single points in VASP, in r²SCAN+rVV10, 6 runs (42 to 207 atoms): 709 to 4,323 s each on 32 vCPUs (AMD EPYC, Intel Xeon).", "single points in VASP, in rev-vdW-DF2, with spin, 3 runs (83 to 207 atoms): 403 to 2,094 s each on 32 vCPUs (AMD EPYC).", "search over packings with the learned potential PET-MAD-S and D3, 6 runs (53 to 83 atoms): 231 to 673 s each on 16 vCPUs (AMD EPYC, Intel Xeon).", "rev-vdW-DF2 relaxation in VASP, with the learned potential PET-MAD-S choosing the steps, 3 runs (42 atoms): 813 to 1,228 s each on 16 vCPUs (AMD EPYC).", "single points in VASP, in rev-vdW-DF2, optB88-vdW, BEEF-vdW (42 atoms): 888 s on 16 vCPUs (AMD EPYC)."]}